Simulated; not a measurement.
{"property": "structure and energy of a dislocation's core", "host": "AlSb", "host_structure": "zinc-blende", "dislocation": "30° Shockley partial", "burgers_vector": "1/6⟨112⟩, 2.52 Å long", "line": "⟨110⟩", "glide_plane": "{111}", "form": "glide set, with its core atoms paired along the line", "series": "The 30° Shockley partial by host and by form, and the dislocations of AlSb.", "cell": "A periodic cell of 288 atoms, 8.7 Å long along the line, has two straight dislocations of opposite sign, joined by a ribbon of intrinsic stacking fault. Each lies 21 Å from the nearest other, and the cell was strained to cancel its mean stress, except along the line. The two cores are chemically unlike, and can carry opposite charges, which shifts each one's electrostatic potential.", "method": "Plane-wave PAW DFT, at 0 K, with no vibrations or spin–orbit coupling. Every run has a cutoff of 330 eV (the middle of its fade, and below the program's default for many elements), with the DFT code's larger frozen core for Sb, and Gaussian smearing of 0.01 eV. r²SCAN relaxed the structures, at its own lattice. The values in HSE06 and a dielectric-dependent r²SCAN hybrid (9.7% exact exchange, which is 1/ε∞ in r²SCAN) are single points on those. Each supercell's energy follows the DFT code's search for lower electronic states, magnetic ones included. Forces are under 0.005 eV/Å on a 1×1×2 k-mesh that is shifted by a quarter step. The final energies and bands are on Γ-centred meshes, of 1×1×6 in r²SCAN, and 1×1×4 in HSE06 and the dielectric-dependent r²SCAN hybrid.", "search": "Classical potentials, fitted to other crystals of this sort or to this one, relaxed 693 starts from elasticity, some after heating. DFT relaxed 3 of their low or well-known forms. The learned potential PET-MAD then relaxed 320 random leaps from the lowest, and DFT relaxed 2 of its other forms. Only neutral, stoichiometric cells of this period were tried.", "definition": "Energies are for each Å of one dislocation, as the mean of the two. The excess is over the same atoms in the perfect crystal, and depends on this cell. The core's energy is that less the array's anisotropic elastic energy and the fault's, such that a lone dipole of width d along x has 2 E_core + 2 K ln(d/b) + γd. So it depends on the choice of b as the core's radius. The excess volume is the cell's over the crystal's for the same atoms, at the crystal's length along the line. Forms are compared by the core's energy, with r²SCAN's elastic and fault energies in every method.", "known_errors": "This kind of calculation missed its check against measurements. Only 4 of 11 HSE06 level depths were within a factor of 1.5 (median error 61%), and those of partials in CdTe, ZnSe and GaN, which charge each other in these cells, were 680–850% too deep. r²SCAN matched 9 of 11 imaged forms, no better than guessing, missing AlN's edge and GaN's mixed core. Two spacings in CdTe were 1% and 11% too wide. Energies and bond lengths are unchecked. For the lowest forms of 12 partials and Lomer dislocations, a cell with 1.8 times the atoms changed the core's energy by 0.005 eV/Å (2%) on average, and the array's HSE06 gap by 0.05 eV (5%). Split and metallic cores can change several times as much. In 19 random cases, twice as many leaps from another seed found a lower form twice, by up to 0.015 eV/Å (4%), and once missed the first search's, by 0.07 eV/Å (12%). In 58 tests of r²SCAN, PBEsol and RPBE on small cells, these settings gave forces within 0.5% of those at 600 eV with the default cores.", "excess_energy_eV_per_ang": {"r²SCAN": 0.322, "HSE06": 0.319, "dielectric-dependent r²SCAN hybrid": 0.333}, "in_r²SCAN": {"core_energy_eV_per_ang": 0.116, "elastic_energy_eV_per_ang": 0.188, "prefactor_K_eV_per_ang": 0.107, "fault_energy_mJ_per_m2": 28, "excess_volume_ang3_per_ang": 1.4, "crystal": {"lattice_ang": {"a": 6.18}, "stiffness_GPa": {"C11": 86, "C12": 40, "C44": 41}}}, "forms": {"energy_over_r²SCAN's_lowest_form_eV_per_ang": {"glide set, with its core atoms paired along the line": {"r²SCAN": 0.0, "HSE06": 0.0, "dielectric-dependent r²SCAN hybrid": 0.0}, "another bonding, which relaxed from the start 'shuffle set, without the glide set's core column'": {"r²SCAN": 0.337, "HSE06": 0.345, "dielectric-dependent r²SCAN hybrid": 0.35}}, "agreement": "No method puts another form more than 0.005 eV/Å below r²SCAN's lowest.", "caution": "Some of these results are doubtful; see the notes after them.", "starts_that_gave_no_form_of_their_own": {"glide set, unreconstructed": "It became like the form: glide set, with its core atoms paired along the line."}, "notes_on_the_results": {"caution": ["The forms' two cores ended from 21 to 26 Å apart along x. The elastic term makes up for that only roughly: one 60° core of Si differed by 0.06 eV/Å (18%) between 17 and 21 Å."]}}, "Kohn_Sham_levels": {"about": "In eV above the perfect crystal's valence edge, as the potential at the atoms farthest from the cores places it, and at the mesh's k-points. Each lowest_empty_level includes any fall that r²SCAN finds on a mesh with 3×3 points across the line, which catches valleys away from Γ. They include the shifts from the array's strain and its fault. Where has_gap is false, bands overlap or are partly filled. bands has up to four filled and four empty ones that reach into the gap (in a magnetic cell each is one spin's), each as its lowest and highest level, its filling, and at its end nearest mid-gap its shares within 2.3 bonds of the Al core and the Sb core (where an even spread gives 0.11).", "r²SCAN": {"crystal's_gap": 1.52, "highest_filled_level": 0.14, "lowest_empty_level": 1.0, "has_gap": true}, "HSE06": {"crystal's_gap": 1.79, "highest_filled_level": 0.14, "lowest_empty_level": 1.35, "has_gap": true, "bands": [[-0.15, 0.07, 1.0, 0.23, 0.05], [0.04, 0.14, 1.0, 0.26, 0.05], [1.35, 1.56, 0.0, 0.0, 0.86], [1.62, 2.11, 0.0, 0.01, 0.51], [1.69, 2.12, 0.0, 0.03, 0.38]]}, "dielectric-dependent r²SCAN hybrid": {"crystal's_gap": 1.92, "highest_filled_level": 0.14, "lowest_empty_level": 1.39, "has_gap": true}}, "structure_in_r²SCAN": {"about": "z is along the line, and y normal to {111}. The atoms nearest to a core are given as element, x, y and z in Å from its middle, and Löwdin charge in e (less the cell's mean). Atoms count as bonded within 1.2 times the crystal's bond, and like ones that share no unlike neighbour within 1.22 times their covalent radii's sum and 1.4 bonds (1.5 if both lack a neighbour). A core is named after the element of most of its oddly bonded atoms.", "cell_ang": [[23.35, -21.43, 1.04], [22.16, 21.43, -0.94], [0.0, 0.0, 8.74]], "Al core": {"period_ang": 8.74, "in_8.74_ang_of_line": {"rings_of_3_4_5_or_7_atoms": {"5": 3}, "atoms_without_their_four_usual_neighbours": {"Al bonded to 1 Al and 3 Sb": 2}}, "shortest_and_longest_bonds_ang": {"Al–Sb": [2.63, 2.77], "Al–Al": [2.62, 2.62]}, "least_and_greatest_bond_angle_deg": [86, 129], "least_and_greatest_Voronoi_volume_percent_over_the_crystal's": [-4.9, 9.4], "atoms": ["Al 0.05 0.55 2.52 -0.04", "Al 0.11 0.55 5.13 -0.03", "Sb -2.04 -0.56 6.37 -0.08", "Sb 2.19 -0.58 1.26 -0.09", "Sb -2.26 -0.62 2.02 -0.07", "Sb 2.43 -0.64 5.61 -0.07", "Sb 0.11 3.06 6.03 -0.07", "Sb 0.07 3.09 1.71 -0.06", "Al -3.39 0.30 8.51 0.08", "Al -3.48 0.24 4.23 0.07", "Al 3.55 0.30 7.86 0.09", "Al 3.65 0.23 3.40 0.08", "Al -1.88 -3.21 6.79 0.07", "Al -1.91 -3.25 2.43 0.07", "Al 2.02 -3.24 0.81 0.08", "Al 2.06 -3.27 5.16 0.08", "Al -1.13 3.88 8.25 0.07", "Sb -0.52 -4.08 4.68 -0.07", "Sb -0.54 -4.08 0.31 -0.07", "Al -1.13 4.01 3.90 0.06", "Sb -3.58 2.93 4.07 -0.07", "Sb -3.61 2.96 8.43 -0.06", "Al 2.58 3.91 1.51 0.07", "Al 2.60 3.91 5.85 0.07", "Sb 3.80 2.93 3.65 -0.07", "Sb 3.78 2.98 8.03 -0.07"]}, "Sb core": {"period_ang": 8.74, "in_8.74_ang_of_line": {"rings_of_3_4_5_or_7_atoms": {"5": 3}, "atoms_without_their_four_usual_neighbours": {"Sb bonded to 3 Al and 1 Sb": 2}}, "shortest_and_longest_bonds_ang": {"Al–Sb": [2.63, 2.77], "Sb–Sb": [2.93, 2.93]}, "least_and_greatest_bond_angle_deg": [92, 124], "least_and_greatest_Voronoi_volume_percent_over_the_crystal's": [-4.6, 8.3], "electron's_potential_energy_around_it_over_the_far_atoms'_eV": -0.1, "atoms": ["Sb -0.09 -1.09 2.00 0.04", "Sb -0.16 -1.09 7.81 0.04", "Al 2.13 0.00 6.81 0.07", "Al 2.29 0.02 2.25 0.05", "Al -2.37 0.03 3.00 0.07", "Al -2.53 0.06 7.56 0.05", "Sb 1.87 2.62 6.22 -0.07", "Sb 1.91 2.65 1.83 -0.07", "Sb -2.03 2.66 3.56 -0.08", "Sb -2.07 2.69 7.95 -0.08", "Sb 3.35 -0.89 4.56 -0.06", "Al 0.55 3.49 3.94 0.08", "Al 0.52 3.50 8.33 0.08", "Sb -3.56 -0.90 5.24 -0.07", "Sb 3.59 -0.91 0.14 -0.06", "Al -0.16 -3.70 7.19 0.05", "Al -0.13 -3.71 2.62 0.05", "Sb -3.83 -0.88 0.93 -0.06", "Sb 1.06 -4.42 4.89 -0.06", "Sb 1.18 -4.66 0.51 -0.06", "Al -3.34 3.58 5.74 0.07", "Al -3.35 3.59 1.39 0.07", "Al 3.57 -3.56 4.67 0.06"]}}, "run_times": ["r²SCAN relaxations of a clean dipole's atoms and cell, in the DFT code, 4 runs (284 to 288 atoms): 512 to 793 s each on 16 vCPUs (AMD EPYC).", "r²SCAN band edges of a clean dipole, in the DFT code, 2 runs (288 atoms): 43 to 60 s each on 16 vCPUs (AMD EPYC).", "r²SCAN band edges of a clean dipole, in the DFT code (288 atoms): 25 s on one H200.", "r²SCAN single point of a clean dipole, with a search for lower electronic states, in the DFT code (288 atoms): 20 s on one H200.", "HSE06 single point of a clean dipole, with a search for lower electronic states, in the DFT code (288 atoms): 36 s on one H200.", "dielectric-dependent r²SCAN hybrid single point of a clean dipole, with a search for lower electronic states, in the DFT code (288 atoms): 41 s on one H200.", "r²SCAN relaxations of the stacking fault alone, in the DFT code (12 atoms): 50 s on 8 vCPUs (AMD EPYC).", "a search for other forms of the cores, with the learned potential PET-MAD, 2 runs (284 to 288 atoms): 366 to 610 s each on 16 vCPUs (AMD EPYC, Intel Xeon).", "r²SCAN single point of the perfect supercell, with a search for lower electronic states, in the DFT code (288 atoms): 20 s on one H200.", "HSE06 single point of the perfect supercell, with a search for lower electronic states, in the DFT code (288 atoms): 28 s on one H200.", "dielectric-dependent r²SCAN hybrid single point of the perfect supercell, with a search for lower electronic states, in the DFT code (288 atoms): 38 s on one H200."]}